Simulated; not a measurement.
{"series": "On oxides, Hhfac hands one hfac to a metal atom, while the rest of it bonds to an O atom", "what_changes": "the surface", "about": "These values are gathered from the members' own records, and the series may have further members that aren't given here. A pair of members is compared in the methods that have both. The methods disagree on it if two put it in opposite orders, each by more than any stated margin, and it's otherwise too close to tell if one is within that margin. Signs are counted likewise. A percentage is null where the mean size is within the margin. Agreement between methods doesn't show that they're right.", "quantities": [{"quantity": "the barrier from the lowest earlier minimum on the surface to the saddle, in eV", "methods_and_checks": ["A model of a step in thermal atomic layer etching. Materials and reagents are varied systematically, so this pair needn't be a known or workable etch. A star marks what is bound to the surface. Each gas is the one written molecule, though some would condense or form dimers, as those of Al and Ga do strongly. Plane-wave PAW DFT on slabs in the DFT code, with no zero-point terms. A learned potential proposed the structures, r²SCAN+rVV10 converged them, and any other method is a single point on those. This sort of step hasn't been checked against measurements on surfaces. RPBE has no dispersion term, so can put a state that dispersion binds, as it does a large adsorbed molecule, far too high. The methods' agreement is therefore also counted without it. A search with twice the effort and another seed led DFT to a highest saddle or a product over 0.1 eV lower in 8 of 28 repeated cases (by up to 1.19 eV), and to another sort of outcome in 3. On bare oxides alone, it found a lower one in 4 of 7."], "members": [{"member": "amorphous SiO₂ with 1.4 free OH per nm²", "note": "O* + Hhfac → O–H* + hfac*. hfac is hexafluoroacetylacetonate. H goes to a bridging O of the same Si atom. No path was converged up to one of its minima, so a higher saddle may lie there. The reacting Si is in a strained three-membered ring, so it's probably more reactive than most of a silica surface. It's on the prepared surface, which can rebuild to a lower form. Its own record lists a doubt. It counts from the gas bound at another site.", "r²SCAN+rVV10": 1.03, "HSE06-D3(BJ)": 1.02, "rev-vdW-DF2": 0.99, "RPBE": 1.01, "ωB97M-V": 1.06}, {"member": "bare CaO(100)", "note": "O* + Hhfac → O–H* + hfac*. hfac is hexafluoroacetylacetonate. H goes to a bridging O of the same Ca atom. A path with no barrier was found."}, {"member": "bare CoO(100)", "note": "O* + Hhfac → O–H* + hfac*. hfac is hexafluoroacetylacetonate. H goes to a bridging O of the same Co atom. The gap all but closes on the way. A path with no barrier was found."}, {"member": "bare CuO(111)", "note": "O* + Hhfac → O–H* + hfac*. hfac is hexafluoroacetylacetonate. H goes to a bridging O that isn't bonded to that Cu atom. The path starts with the molecule's hydrogen bond already open. A path with no barrier was found."}, {"member": "bare Cu₂O(111)", "note": "O* + Hhfac → O–H* + hfac*. hfac is hexafluoroacetylacetonate. H goes to a bridging O that isn't bonded to that Cu atom. A path with no barrier was found."}, {"member": "bare MgO(100)", "note": "O* + Hhfac → O–H* + hfac*. hfac is hexafluoroacetylacetonate. H goes to a bridging O of the same Mg atom. A path with no barrier was found."}, {"member": "bare NiO(100)", "note": "O* + Hhfac → O–H* + hfac*. hfac is hexafluoroacetylacetonate. H goes to a bridging O of the same Ni atom. A path with no barrier was found."}, {"member": "bare amorphous Al₂O₃", "note": "O* + Hhfac → O–H* + hfac*. hfac is hexafluoroacetylacetonate. H goes to a bridging O of the same Al atom. A path with no barrier was found."}, {"member": "bare amorphous HfO₂", "note": "O* + Hhfac → O–H* + hfac*. hfac is hexafluoroacetylacetonate. H goes to a bridging O that isn't bonded to that Hf atom. The path starts with the molecule's hydrogen bond already open. A path with no barrier was found."}, {"member": "bare anatase TiO₂(101)", "note": "O* + Hhfac → O–H* + hfac*. hfac is hexafluoroacetylacetonate. H goes to a bridging O that isn't bonded to that Ti atom.", "r²SCAN+rVV10": 0.04, "HSE06-D3(BJ)": 0.06, "rev-vdW-DF2": 0.04, "RPBE": 0.12, "ωB97M-V": 0.15}, {"member": "bare bixbyite In₂O₃(111)", "note": "O* + Hhfac → O–H* + hfac*. hfac is hexafluoroacetylacetonate. H goes to a bridging O of the same In atom. A path with no barrier was found."}, {"member": "bare bixbyite Y₂O₃(111)", "note": "O* + Hhfac → O–H* + hfac*. hfac is hexafluoroacetylacetonate. H goes to a bridging O of the same Y atom. A path with no barrier was found."}, {"member": "bare hexagonal La₂O₃(0001)", "note": "O* + Hhfac → O–H* + hfac*. hfac is hexafluoroacetylacetonate. H goes to a bridging O of the same La atom. No saddle was found on its path, and the barrier is unknown."}, {"member": "bare monoclinic HfO₂(-111)", "note": "O* + Hhfac → O–H* + hfac*. hfac is hexafluoroacetylacetonate. H goes to a bridging O of the same Hf atom. A path with no barrier was found."}, {"member": "bare monoclinic WO₃(001)", "note": "O* + Hhfac → O–H* + hfac*. hfac is hexafluoroacetylacetonate. H goes to a bridging O of the same W atom. No stable product was found."}, {"member": "bare monoclinic ZrO₂(-111)", "note": "O* + Hhfac → O–H* + hfac*. hfac is hexafluoroacetylacetonate. H goes to a bridging O of the same Zr atom. A path with no barrier was found."}, {"member": "bare rutile SnO₂(110)", "note": "O* + Hhfac → O–H* + hfac*. hfac is hexafluoroacetylacetonate. H goes to a bridging O that isn't bonded to that Sn atom. Its own record lists a doubt.", "r²SCAN+rVV10": 0.21, "HSE06-D3(BJ)": 0.15, "rev-vdW-DF2": 0.22, "RPBE": 0.15, "ωB97M-V": 0.1}, {"member": "bare rutile TiO₂(110)", "note": "O* + Hhfac → O–H* + hfac*. hfac is hexafluoroacetylacetonate. H goes to a bridging O that isn't bonded to that Ti atom. Its own record lists a doubt.", "r²SCAN+rVV10": 0.22, "HSE06-D3(BJ)": 0.23, "rev-vdW-DF2": 0.19, "RPBE": -0.13, "ωB97M-V": 0.27}, {"member": "bare wurtzite ZnO(10-10)", "note": "O* + Hhfac → O–H* + hfac*. hfac is hexafluoroacetylacetonate. H goes to a bridging O of the same Zn atom. The H–O bond is already made at the path's start, and its forming may have a barrier. DFT also followed a path whose top lies 0.39 eV lower. Its path's highest saddle is another motion's."}, {"member": "bare α-Al₂O₃(0001)", "note": "O* + Hhfac → O–H* + hfac*. hfac is hexafluoroacetylacetonate. H goes to a bridging O that isn't bonded to that Al atom. Another pose relaxed to a reacted state, so there may be an easier way. The H–O bond is already made at the path's start, and its forming may have a barrier. Its path's highest saddle is another motion's."}, {"member": "bare α-MoO₃(010)", "note": "O* + Hhfac → O–H* + hfac*. hfac is hexafluoroacetylacetonate. H goes to a bridging O of the same Mo atom. The path also pulls the metal atom from its site. No path was found."}, {"member": "bare β-Ga₂O₃(010)", "note": "O* + Hhfac → O–H* + hfac*. hfac is hexafluoroacetylacetonate. H goes to a bridging O of the same Ga atom. It's on the prepared surface, which can rebuild to a lower form. A path with no barrier was found."}], "agreement": {"margin": 0.03, "all methods but RPBE": {"on_each_member's_sign": {"agree": 4, "disagree": 0}, "on_each_pair's_order": {"agree": 4, "disagree": 1, "too_close_to_tell": 1}}, "all methods": {"on_each_member's_sign": {"agree": 3, "disagree": 1}, "on_each_pair's_order": {"agree": 3, "disagree": 3}}, "HSE06-D3(BJ) against r²SCAN+rVV10": {"on_each_member's_sign": {"agree": 4, "disagree": 0}, "on_each_pair's_order": {"agree": 5, "disagree": 0, "too_close_to_tell": 1}, "mean_difference": -0.01, "mean_absolute_difference_as_percent_of_the_mean_size": 6.7, "mean_absolute_difference_in_changes_between_members_as_percent_of_their_mean_size": 8.7}, "rev-vdW-DF2 against r²SCAN+rVV10": {"on_each_member's_sign": {"agree": 4, "disagree": 0}, "on_each_pair's_order": {"agree": 5, "disagree": 0, "too_close_to_tell": 1}, "mean_difference": -0.015, "mean_absolute_difference_as_percent_of_the_mean_size": 5.3, "mean_absolute_difference_in_changes_between_members_as_percent_of_their_mean_size": 6.0}, "ωB97M-V against r²SCAN+rVV10": {"on_each_member's_sign": {"agree": 4, "disagree": 0}, "on_each_pair's_order": {"agree": 4, "disagree": 1, "too_close_to_tell": 1}, "mean_difference": 0.02, "mean_absolute_difference_as_percent_of_the_mean_size": 20.0, "mean_absolute_difference_in_changes_between_members_as_percent_of_their_mean_size": 22.8}, "RPBE against r²SCAN+rVV10": {"on_each_member's_sign": {"agree": 3, "disagree": 1}, "on_each_pair's_order": {"agree": 3, "disagree": 1, "too_close_to_tell": 2}, "mean_difference": -0.0875, "mean_absolute_difference_as_percent_of_the_mean_size": 34.0, "mean_absolute_difference_in_changes_between_members_as_percent_of_their_mean_size": 44.6}}}, {"quantity": "the largest rise on the whole way from the reactants to the products, any desorption included, in eV", "methods_and_checks": ["A model of a step in thermal atomic layer etching. Materials and reagents are varied systematically, so this pair needn't be a known or workable etch. A star marks what is bound to the surface. Each gas is the one written molecule, though some would condense or form dimers, as those of Al and Ga do strongly. Plane-wave PAW DFT on slabs in the DFT code, with no zero-point terms. A learned potential proposed the structures, r²SCAN+rVV10 converged them, and any other method is a single point on those. This sort of step hasn't been checked against measurements on surfaces. RPBE has no dispersion term, so can put a state that dispersion binds, as it does a large adsorbed molecule, far too high. The methods' agreement is therefore also counted without it. A search with twice the effort and another seed led DFT to a highest saddle or a product over 0.1 eV lower in 8 of 28 repeated cases (by up to 1.19 eV), and to another sort of outcome in 3. On bare oxides alone, it found a lower one in 4 of 7."], "members": [{"member": "amorphous SiO₂ with 1.4 free OH per nm²", "note": "O* + Hhfac → O–H* + hfac*. hfac is hexafluoroacetylacetonate. H goes to a bridging O of the same Si atom. No path was converged up to one of its minima, so a higher saddle may lie there. The reacting Si is in a strained three-membered ring, so it's probably more reactive than most of a silica surface. It's on the prepared surface, which can rebuild to a lower form. Its own record lists a doubt. It counts from the gas bound at another site.", "r²SCAN+rVV10": 1.03, "HSE06-D3(BJ)": 1.02, "rev-vdW-DF2": 0.99, "RPBE": 1.12, "ωB97M-V": 1.06}, {"member": "bare CaO(100)", "note": "O* + Hhfac → O–H* + hfac*. hfac is hexafluoroacetylacetonate. H goes to a bridging O of the same Ca atom. No saddle was found on its path.", "r²SCAN+rVV10": 0.0}, {"member": "bare CoO(100)", "note": "O* + Hhfac → O–H* + hfac*. hfac is hexafluoroacetylacetonate. H goes to a bridging O of the same Co atom. The gap all but closes on the way. No saddle was found on its path. Its own record lists a doubt.", "r²SCAN+rVV10": 0.0}, {"member": "bare CuO(111)", "note": "O* + Hhfac → O–H* + hfac*. hfac is hexafluoroacetylacetonate. H goes to a bridging O that isn't bonded to that Cu atom. The path starts with the molecule's hydrogen bond already open. A path with no barrier was found. The rise from the adsorbed complex is unknown."}, {"member": "bare Cu₂O(111)", "note": "O* + Hhfac → O–H* + hfac*. hfac is hexafluoroacetylacetonate. H goes to a bridging O that isn't bonded to that Cu atom. No saddle was found on its path. Its own record lists a doubt.", "r²SCAN+rVV10": 0.0}, {"member": "bare MgO(100)", "note": "O* + Hhfac → O–H* + hfac*. hfac is hexafluoroacetylacetonate. H goes to a bridging O of the same Mg atom. No saddle was found on its path.", "r²SCAN+rVV10": 0.0}, {"member": "bare NiO(100)", "note": "O* + Hhfac → O–H* + hfac*. hfac is hexafluoroacetylacetonate. H goes to a bridging O of the same Ni atom. A path with no barrier was found. The rise from the adsorbed complex is unknown."}, {"member": "bare amorphous Al₂O₃", "note": "O* + Hhfac → O–H* + hfac*. hfac is hexafluoroacetylacetonate. H goes to a bridging O of the same Al atom. A path with no barrier was found. The rise from the adsorbed complex is unknown."}, {"member": "bare amorphous HfO₂", "note": "O* + Hhfac → O–H* + hfac*. hfac is hexafluoroacetylacetonate. H goes to a bridging O that isn't bonded to that Hf atom. The path starts with the molecule's hydrogen bond already open. A path with no barrier was found. The rise from the adsorbed complex is unknown."}, {"member": "bare anatase TiO₂(101)", "note": "O* + Hhfac → O–H* + hfac*. hfac is hexafluoroacetylacetonate. H goes to a bridging O that isn't bonded to that Ti atom.", "r²SCAN+rVV10": 0.04, "HSE06-D3(BJ)": 0.06, "rev-vdW-DF2": 0.04, "RPBE": 0.58, "ωB97M-V": 0.15}, {"member": "bare bixbyite In₂O₃(111)", "note": "O* + Hhfac → O–H* + hfac*. hfac is hexafluoroacetylacetonate. H goes to a bridging O of the same In atom. A path with no barrier was found. The rise from the adsorbed complex is unknown."}, {"member": "bare bixbyite Y₂O₃(111)", "note": "O* + Hhfac → O–H* + hfac*. hfac is hexafluoroacetylacetonate. H goes to a bridging O of the same Y atom. No saddle was found on its path.", "r²SCAN+rVV10": 0.0}, {"member": "bare hexagonal La₂O₃(0001)", "note": "O* + Hhfac → O–H* + hfac*. hfac is hexafluoroacetylacetonate. H goes to a bridging O of the same La atom. No saddle was found on its path, and the barrier is unknown."}, {"member": "bare monoclinic HfO₂(-111)", "note": "O* + Hhfac → O–H* + hfac*. hfac is hexafluoroacetylacetonate. H goes to a bridging O of the same Hf atom. A path with no barrier was found. The rise from the adsorbed complex is unknown."}, {"member": "bare monoclinic WO₃(001)", "note": "O* + Hhfac → O–H* + hfac*. hfac is hexafluoroacetylacetonate. H goes to a bridging O of the same W atom. No stable product was found."}, {"member": "bare monoclinic ZrO₂(-111)", "note": "O* + Hhfac → O–H* + hfac*. hfac is hexafluoroacetylacetonate. H goes to a bridging O of the same Zr atom. No saddle was found on its path.", "r²SCAN+rVV10": 0.0}, {"member": "bare rutile SnO₂(110)", "note": "O* + Hhfac → O–H* + hfac*. hfac is hexafluoroacetylacetonate. H goes to a bridging O that isn't bonded to that Sn atom. Its own record lists a doubt.", "r²SCAN+rVV10": 0.21, "HSE06-D3(BJ)": 0.15, "rev-vdW-DF2": 0.22, "RPBE": 0.55, "ωB97M-V": 0.1}, {"member": "bare rutile TiO₂(110)", "note": "O* + Hhfac → O–H* + hfac*. hfac is hexafluoroacetylacetonate. H goes to a bridging O that isn't bonded to that Ti atom. Its own record lists a doubt.", "r²SCAN+rVV10": 0.22, "HSE06-D3(BJ)": 0.23, "rev-vdW-DF2": 0.19, "RPBE": 0.55, "ωB97M-V": 0.27}, {"member": "bare wurtzite ZnO(10-10)", "note": "O* + Hhfac → O–H* + hfac*. hfac is hexafluoroacetylacetonate. H goes to a bridging O of the same Zn atom. The H–O bond is already made at the path's start, and its forming may have a barrier. DFT also followed a path whose top lies 0.39 eV lower. Only a later part of the step has a saddle."}, {"member": "bare α-Al₂O₃(0001)", "note": "O* + Hhfac → O–H* + hfac*. hfac is hexafluoroacetylacetonate. H goes to a bridging O that isn't bonded to that Al atom. Another pose relaxed to a reacted state, so there may be an easier way. The H–O bond is already made at the path's start, and its forming may have a barrier. Its path's highest saddle is another motion's."}, {"member": "bare α-MoO₃(010)", "note": "O* + Hhfac → O–H* + hfac*. hfac is hexafluoroacetylacetonate. H goes to a bridging O of the same Mo atom. The path also pulls the metal atom from its site. No path was found."}, {"member": "bare β-Ga₂O₃(010)", "note": "O* + Hhfac → O–H* + hfac*. hfac is hexafluoroacetylacetonate. H goes to a bridging O of the same Ga atom. It's on the prepared surface, which can rebuild to a lower form. No saddle was found on its path.", "r²SCAN+rVV10": 0.0}], "agreement": {"margin": 0.03, "all methods but RPBE": {"on_each_member's_sign": {"agree": 4, "disagree": 0}, "on_each_pair's_order": {"agree": 4, "disagree": 1, "too_close_to_tell": 1}}, "all methods": {"on_each_member's_sign": {"agree": 4, "disagree": 0}, "on_each_pair's_order": {"agree": 3, "disagree": 1, "too_close_to_tell": 2}}, "HSE06-D3(BJ) against r²SCAN+rVV10": {"on_each_member's_sign": {"agree": 4, "disagree": 0}, "on_each_pair's_order": {"agree": 5, "disagree": 0, "too_close_to_tell": 1}, "mean_difference": -0.01, "mean_absolute_difference_as_percent_of_the_mean_size": 6.7, "mean_absolute_difference_in_changes_between_members_as_percent_of_their_mean_size": 8.7}, "rev-vdW-DF2 against r²SCAN+rVV10": {"on_each_member's_sign": {"agree": 4, "disagree": 0}, "on_each_pair's_order": {"agree": 5, "disagree": 0, "too_close_to_tell": 1}, "mean_difference": -0.015, "mean_absolute_difference_as_percent_of_the_mean_size": 5.3, "mean_absolute_difference_in_changes_between_members_as_percent_of_their_mean_size": 6.0}, "ωB97M-V against r²SCAN+rVV10": {"on_each_member's_sign": {"agree": 4, "disagree": 0}, "on_each_pair's_order": {"agree": 4, "disagree": 1, "too_close_to_tell": 1}, "mean_difference": 0.02, "mean_absolute_difference_as_percent_of_the_mean_size": 20.0, "mean_absolute_difference_in_changes_between_members_as_percent_of_their_mean_size": 22.8}, "RPBE against r²SCAN+rVV10": {"on_each_member's_sign": {"agree": 4, "disagree": 0}, "on_each_pair's_order": {"agree": 3, "disagree": 0, "too_close_to_tell": 3}, "mean_difference": 0.325, "mean_absolute_difference_as_percent_of_the_mean_size": 86.7, "mean_absolute_difference_in_changes_between_members_as_percent_of_their_mean_size": 45.6}}}, {"quantity": "the saddle's energy from the gas, in eV", "methods_and_checks": ["A model of a step in thermal atomic layer etching. Materials and reagents are varied systematically, so this pair needn't be a known or workable etch. A star marks what is bound to the surface. Each gas is the one written molecule, though some would condense or form dimers, as those of Al and Ga do strongly. Plane-wave PAW DFT on slabs in the DFT code, with no zero-point terms. A learned potential proposed the structures, r²SCAN+rVV10 converged them, and any other method is a single point on those. This sort of step hasn't been checked against measurements on surfaces. RPBE has no dispersion term, so can put a state that dispersion binds, as it does a large adsorbed molecule, far too high. The methods' agreement is therefore also counted without it. A search with twice the effort and another seed led DFT to a highest saddle or a product over 0.1 eV lower in 8 of 28 repeated cases (by up to 1.19 eV), and to another sort of outcome in 3. On bare oxides alone, it found a lower one in 4 of 7."], "members": [{"member": "amorphous SiO₂ with 1.4 free OH per nm²", "note": "O* + Hhfac → O–H* + hfac*. hfac is hexafluoroacetylacetonate. H goes to a bridging O of the same Si atom. No path was converged up to one of its minima, so a higher saddle may lie there. The reacting Si is in a strained three-membered ring, so it's probably more reactive than most of a silica surface. It's on the prepared surface, which can rebuild to a lower form. Its own record lists a doubt.", "r²SCAN+rVV10": -0.04, "HSE06-D3(BJ)": 0.11, "rev-vdW-DF2": 0.13, "RPBE": 1.12, "ωB97M-V": 0.08}, {"member": "bare CaO(100)", "note": "O* + Hhfac → O–H* + hfac*. hfac is hexafluoroacetylacetonate. H goes to a bridging O of the same Ca atom. A path with no barrier was found."}, {"member": "bare CoO(100)", "note": "O* + Hhfac → O–H* + hfac*. hfac is hexafluoroacetylacetonate. H goes to a bridging O of the same Co atom. The gap all but closes on the way. A path with no barrier was found."}, {"member": "bare CuO(111)", "note": "O* + Hhfac → O–H* + hfac*. hfac is hexafluoroacetylacetonate. H goes to a bridging O that isn't bonded to that Cu atom. The path starts with the molecule's hydrogen bond already open. A path with no barrier was found."}, {"member": "bare Cu₂O(111)", "note": "O* + Hhfac → O–H* + hfac*. hfac is hexafluoroacetylacetonate. H goes to a bridging O that isn't bonded to that Cu atom. A path with no barrier was found."}, {"member": "bare MgO(100)", "note": "O* + Hhfac → O–H* + hfac*. hfac is hexafluoroacetylacetonate. H goes to a bridging O of the same Mg atom. A path with no barrier was found."}, {"member": "bare NiO(100)", "note": "O* + Hhfac → O–H* + hfac*. hfac is hexafluoroacetylacetonate. H goes to a bridging O of the same Ni atom. A path with no barrier was found."}, {"member": "bare amorphous Al₂O₃", "note": "O* + Hhfac → O–H* + hfac*. hfac is hexafluoroacetylacetonate. H goes to a bridging O of the same Al atom. A path with no barrier was found."}, {"member": "bare amorphous HfO₂", "note": "O* + Hhfac → O–H* + hfac*. hfac is hexafluoroacetylacetonate. H goes to a bridging O that isn't bonded to that Hf atom. The path starts with the molecule's hydrogen bond already open. A path with no barrier was found."}, {"member": "bare anatase TiO₂(101)", "note": "O* + Hhfac → O–H* + hfac*. hfac is hexafluoroacetylacetonate. H goes to a bridging O that isn't bonded to that Ti atom.", "r²SCAN+rVV10": -1.08, "HSE06-D3(BJ)": -0.91, "rev-vdW-DF2": -0.75, "RPBE": 0.58, "ωB97M-V": -0.97}, {"member": "bare bixbyite In₂O₃(111)", "note": "O* + Hhfac → O–H* + hfac*. hfac is hexafluoroacetylacetonate. H goes to a bridging O of the same In atom. A path with no barrier was found."}, {"member": "bare bixbyite Y₂O₃(111)", "note": "O* + Hhfac → O–H* + hfac*. hfac is hexafluoroacetylacetonate. H goes to a bridging O of the same Y atom. A path with no barrier was found."}, {"member": "bare hexagonal La₂O₃(0001)", "note": "O* + Hhfac → O–H* + hfac*. hfac is hexafluoroacetylacetonate. H goes to a bridging O of the same La atom. No saddle was found on its path, and the barrier is unknown."}, {"member": "bare monoclinic HfO₂(-111)", "note": "O* + Hhfac → O–H* + hfac*. hfac is hexafluoroacetylacetonate. H goes to a bridging O of the same Hf atom. A path with no barrier was found."}, {"member": "bare monoclinic WO₃(001)", "note": "O* + Hhfac → O–H* + hfac*. hfac is hexafluoroacetylacetonate. H goes to a bridging O of the same W atom. No stable product was found."}, {"member": "bare monoclinic ZrO₂(-111)", "note": "O* + Hhfac → O–H* + hfac*. hfac is hexafluoroacetylacetonate. H goes to a bridging O of the same Zr atom. A path with no barrier was found."}, {"member": "bare rutile SnO₂(110)", "note": "O* + Hhfac → O–H* + hfac*. hfac is hexafluoroacetylacetonate. H goes to a bridging O that isn't bonded to that Sn atom. Its own record lists a doubt.", "r²SCAN+rVV10": -1.54, "HSE06-D3(BJ)": -1.32, "rev-vdW-DF2": -1.02, "RPBE": 0.55, "ωB97M-V": -1.72}, {"member": "bare rutile TiO₂(110)", "note": "O* + Hhfac → O–H* + hfac*. hfac is hexafluoroacetylacetonate. H goes to a bridging O that isn't bonded to that Ti atom. Its own record lists a doubt.", "r²SCAN+rVV10": -1.11, "HSE06-D3(BJ)": -0.97, "rev-vdW-DF2": -0.79, "RPBE": 0.42, "ωB97M-V": -1.12}, {"member": "bare wurtzite ZnO(10-10)", "note": "O* + Hhfac → O–H* + hfac*. hfac is hexafluoroacetylacetonate. H goes to a bridging O of the same Zn atom. The H–O bond is already made at the path's start, and its forming may have a barrier. DFT also followed a path whose top lies 0.39 eV lower. Its path's highest saddle is another motion's."}, {"member": "bare α-Al₂O₃(0001)", "note": "O* + Hhfac → O–H* + hfac*. hfac is hexafluoroacetylacetonate. H goes to a bridging O that isn't bonded to that Al atom. Another pose relaxed to a reacted state, so there may be an easier way. The H–O bond is already made at the path's start, and its forming may have a barrier. Its path's highest saddle is another motion's."}, {"member": "bare α-MoO₃(010)", "note": "O* + Hhfac → O–H* + hfac*. hfac is hexafluoroacetylacetonate. H goes to a bridging O of the same Mo atom. The path also pulls the metal atom from its site. No path was found."}, {"member": "bare β-Ga₂O₃(010)", "note": "O* + Hhfac → O–H* + hfac*. hfac is hexafluoroacetylacetonate. H goes to a bridging O of the same Ga atom. It's on the prepared surface, which can rebuild to a lower form. A path with no barrier was found."}], "agreement": {"margin": 0.03, "all methods but RPBE": {"on_each_member's_sign": {"agree": 3, "disagree": 1}, "on_each_pair's_order": {"agree": 5, "disagree": 0, "too_close_to_tell": 1}}, "all methods": {"on_each_member's_sign": {"agree": 0, "disagree": 4}, "on_each_pair's_order": {"agree": 3, "disagree": 1, "too_close_to_tell": 2}}, "HSE06-D3(BJ) against r²SCAN+rVV10": {"on_each_member's_sign": {"agree": 3, "disagree": 1}, "on_each_pair's_order": {"agree": 5, "disagree": 0, "too_close_to_tell": 1}, "mean_difference": 0.17, "mean_absolute_difference_as_percent_of_the_mean_size": 18.0, "mean_absolute_difference_in_changes_between_members_as_percent_of_their_mean_size": 5.7}, "rev-vdW-DF2 against r²SCAN+rVV10": {"on_each_member's_sign": {"agree": 3, "disagree": 1}, "on_each_pair's_order": {"agree": 5, "disagree": 0, "too_close_to_tell": 1}, "mean_difference": 0.335, "mean_absolute_difference_as_percent_of_the_mean_size": 35.5, "mean_absolute_difference_in_changes_between_members_as_percent_of_their_mean_size": 23.4}, "ωB97M-V against r²SCAN+rVV10": {"on_each_member's_sign": {"agree": 3, "disagree": 1}, "on_each_pair's_order": {"agree": 5, "disagree": 0, "too_close_to_tell": 1}, "mean_difference": 0.01, "mean_absolute_difference_as_percent_of_the_mean_size": 11.1, "mean_absolute_difference_in_changes_between_members_as_percent_of_their_mean_size": 22.5}, "RPBE against r²SCAN+rVV10": {"on_each_member's_sign": {"agree": 0, "disagree": 4}, "on_each_pair's_order": {"agree": 3, "disagree": 1, "too_close_to_tell": 2}, "mean_difference": 1.61, "mean_absolute_difference_as_percent_of_the_mean_size": 170.8, "mean_absolute_difference_in_changes_between_members_as_percent_of_their_mean_size": 64.5}}}, {"quantity": "the adsorption energy, in eV", "methods_and_checks": ["A model of a step in thermal atomic layer etching. Materials and reagents are varied systematically, so this pair needn't be a known or workable etch. A star marks what is bound to the surface. Each gas is the one written molecule, though some would condense or form dimers, as those of Al and Ga do strongly. Plane-wave PAW DFT on slabs in the DFT code, with no zero-point terms. A learned potential proposed the structures, r²SCAN+rVV10 converged them, and any other method is a single point on those. This sort of step hasn't been checked against measurements on surfaces. RPBE has no dispersion term, so can put a state that dispersion binds, as it does a large adsorbed molecule, far too high. The methods' agreement is therefore also counted without it. A search with twice the effort and another seed led DFT to a highest saddle or a product over 0.1 eV lower in 8 of 28 repeated cases (by up to 1.19 eV), and to another sort of outcome in 3. On bare oxides alone, it found a lower one in 4 of 7."], "members": [{"member": "amorphous SiO₂ with 1.4 free OH per nm²", "note": "O* + Hhfac → O–H* + hfac*. hfac is hexafluoroacetylacetonate. The reacting Si is in a strained three-membered ring, so it's probably more reactive than most of a silica surface. It's on the prepared surface, which can rebuild to a lower form. Its own record lists a doubt.", "r²SCAN+rVV10": -1.07, "HSE06-D3(BJ)": -0.91, "rev-vdW-DF2": -0.86, "RPBE": 0.1, "ωB97M-V": -0.99}, {"member": "bare CuO(111)", "note": "O* + Hhfac → O–H* + hfac*. hfac is hexafluoroacetylacetonate. RPBE and rev-vdW-DF2 are less sure here. Its own record lists a doubt.", "r²SCAN+rVV10": -1.19, "HSE06-D3(BJ)": -0.88, "rev-vdW-DF2": -0.62, "RPBE": 0.82}, {"member": "bare NiO(100)", "note": "O* + Hhfac → O–H* + hfac*. hfac is hexafluoroacetylacetonate. HSE06-D3(BJ) is less sure here.", "r²SCAN+rVV10": -1.19, "HSE06-D3(BJ)": -0.77, "rev-vdW-DF2": -0.84, "RPBE": 0.7}, {"member": "bare amorphous Al₂O₃", "note": "O* + Hhfac → O–H* + hfac*. hfac is hexafluoroacetylacetonate. Its own record lists a doubt.", "r²SCAN+rVV10": -1.49, "HSE06-D3(BJ)": -1.31, "rev-vdW-DF2": -1.22, "RPBE": 0.0, "ωB97M-V": -1.47}, {"member": "bare amorphous HfO₂", "note": "O* + Hhfac → O–H* + hfac*. hfac is hexafluoroacetylacetonate. Its own record lists a doubt.", "r²SCAN+rVV10": -1.71, "HSE06-D3(BJ)": -1.59, "rev-vdW-DF2": -1.36, "RPBE": -0.08, "ωB97M-V": -1.73}, {"member": "bare anatase TiO₂(101)", "note": "O* + Hhfac → O–H* + hfac*. hfac is hexafluoroacetylacetonate.", "r²SCAN+rVV10": -1.12, "HSE06-D3(BJ)": -0.97, "rev-vdW-DF2": -0.79, "RPBE": 0.46, "ωB97M-V": -1.12}, {"member": "bare bixbyite In₂O₃(111)", "note": "O* + Hhfac → O–H* + hfac*. hfac is hexafluoroacetylacetonate. ", "r²SCAN+rVV10": -1.21, "HSE06-D3(BJ)": -0.93, "rev-vdW-DF2": -0.76, "RPBE": 0.68, "ωB97M-V": -1.15}, {"member": "bare monoclinic HfO₂(-111)", "note": "O* + Hhfac → O–H* + hfac*. hfac is hexafluoroacetylacetonate. ", "r²SCAN+rVV10": -1.38, "HSE06-D3(BJ)": -1.17, "rev-vdW-DF2": -0.94, "RPBE": 0.66, "ωB97M-V": -1.42}, {"member": "bare monoclinic WO₃(001)", "note": "O* + Hhfac → O–H* + hfac*. hfac is hexafluoroacetylacetonate. HSE06-D3(BJ) is less sure here. Its own record lists a doubt.", "r²SCAN+rVV10": -1.03, "HSE06-D3(BJ)": -0.8, "rev-vdW-DF2": -0.66, "RPBE": 0.75, "ωB97M-V": -1.04}, {"member": "bare rutile SnO₂(110)", "note": "O* + Hhfac → O–H* + hfac*. hfac is hexafluoroacetylacetonate. Its own record lists a doubt. ", "r²SCAN+rVV10": -1.75, "HSE06-D3(BJ)": -1.47, "rev-vdW-DF2": -1.24, "RPBE": 0.4, "ωB97M-V": -1.82}, {"member": "bare rutile TiO₂(110)", "note": "O* + Hhfac → O–H* + hfac*. hfac is hexafluoroacetylacetonate. Its own record lists a doubt. ", "r²SCAN+rVV10": -1.32, "HSE06-D3(BJ)": -1.21, "rev-vdW-DF2": -0.98, "RPBE": 0.55, "ωB97M-V": -1.39}, {"member": "bare wurtzite ZnO(10-10)", "note": "O* + Hhfac → O–H* + hfac*. hfac is hexafluoroacetylacetonate. Its own record lists a doubt. Its path starts with one bond already parted, for which no saddle was located. ", "r²SCAN+rVV10": -1.41, "HSE06-D3(BJ)": -1.12, "rev-vdW-DF2": -1.0, "RPBE": 0.48, "ωB97M-V": -1.32}, {"member": "bare α-MoO₃(010)", "note": "O* + Hhfac → O–H* + hfac*. hfac is hexafluoroacetylacetonate. HSE06-D3(BJ) is less sure here. Its own record lists a doubt.", "r²SCAN+rVV10": -0.42, "HSE06-D3(BJ)": -0.39, "rev-vdW-DF2": -0.3, "RPBE": 0.26}], "agreement": {"margin": 0.03, "all methods but RPBE": {"on_each_member's_sign": {"agree": 13, "disagree": 0}, "on_each_pair's_order": {"agree": 60, "disagree": 15, "too_close_to_tell": 3}}, "all methods": {"on_each_member's_sign": {"agree": 1, "disagree": 11, "too_close_to_tell": 1}, "on_each_pair's_order": {"agree": 43, "disagree": 31, "too_close_to_tell": 4}}, "HSE06-D3(BJ) against r²SCAN+rVV10": {"on_each_member's_sign": {"agree": 13, "disagree": 0}, "on_each_pair's_order": {"agree": 64, "disagree": 7, "too_close_to_tell": 7}, "mean_difference": 0.213, "mean_absolute_difference_as_percent_of_the_mean_size": 17.0, "mean_absolute_difference_in_changes_between_members_as_percent_of_their_mean_size": 32.5}, "rev-vdW-DF2 against r²SCAN+rVV10": {"on_each_member's_sign": {"agree": 13, "disagree": 0}, "on_each_pair's_order": {"agree": 63, "disagree": 7, "too_close_to_tell": 8}, "mean_difference": 0.363, "mean_absolute_difference_as_percent_of_the_mean_size": 29.0, "mean_absolute_difference_in_changes_between_members_as_percent_of_their_mean_size": 37.5}, "ωB97M-V against r²SCAN+rVV10": {"on_each_member's_sign": {"agree": 10, "disagree": 0}, "on_each_pair's_order": {"agree": 40, "disagree": 2, "too_close_to_tell": 3}, "mean_difference": 0.004, "mean_absolute_difference_as_percent_of_the_mean_size": 3.4, "mean_absolute_difference_in_changes_between_members_as_percent_of_their_mean_size": 23.2}, "RPBE against r²SCAN+rVV10": {"on_each_member's_sign": {"agree": 1, "disagree": 11, "too_close_to_tell": 1}, "on_each_pair's_order": {"agree": 46, "disagree": 26, "too_close_to_tell": 6}, "mean_difference": 1.7, "mean_absolute_difference_as_percent_of_the_mean_size": 135.5, "mean_absolute_difference_in_changes_between_members_as_percent_of_their_mean_size": 116.4}}}, {"quantity": "the reaction energy, in eV", "methods_and_checks": ["A model of a step in thermal atomic layer etching. Materials and reagents are varied systematically, so this pair needn't be a known or workable etch. A star marks what is bound to the surface. Each gas is the one written molecule, though some would condense or form dimers, as those of Al and Ga do strongly. Plane-wave PAW DFT on slabs in the DFT code, with no zero-point terms. A learned potential proposed the structures, r²SCAN+rVV10 converged them, and any other method is a single point on those. This sort of step hasn't been checked against measurements on surfaces. RPBE has no dispersion term, so can put a state that dispersion binds, as it does a large adsorbed molecule, far too high. The methods' agreement is therefore also counted without it. A search with twice the effort and another seed led DFT to a highest saddle or a product over 0.1 eV lower in 8 of 28 repeated cases (by up to 1.19 eV), and to another sort of outcome in 3. On bare oxides alone, it found a lower one in 4 of 7."], "members": [{"member": "amorphous SiO₂ with 1.4 free OH per nm²", "note": "O* + Hhfac → O–H* + hfac*. hfac is hexafluoroacetylacetonate. The reacting Si is in a strained three-membered ring, so it's probably more reactive than most of a silica surface. It's on the prepared surface, which can rebuild to a lower form. The surface after is in the lowest form that was found with the ligand on that atom, and not the path's own. The surface's own O may have changed sites or bonds in it. Its own record lists a doubt. ", "r²SCAN+rVV10": -2.13, "rev-vdW-DF2": -1.72, "RPBE": -0.31, "HSE06-D3(BJ)": -2.01, "ωB97M-V": -2.0}, {"member": "bare CaO(100)", "note": "O* + Hhfac → O–H* + hfac*. hfac is hexafluoroacetylacetonate.", "r²SCAN+rVV10": -3.14, "HSE06-D3(BJ)": -3.07, "rev-vdW-DF2": -2.68, "RPBE": -1.4, "ωB97M-V": -3.14}, {"member": "bare CoO(100)", "note": "O* + Hhfac → O–H* + hfac*. hfac is hexafluoroacetylacetonate. The gap all but closes on the way. HSE06-D3(BJ) is less sure here. Its own record lists a doubt.", "r²SCAN+rVV10": -2.07, "HSE06-D3(BJ)": -1.64, "rev-vdW-DF2": -1.52, "RPBE": 0.39}, {"member": "bare CuO(111)", "note": "O* + Hhfac → O–H* + hfac*. hfac is hexafluoroacetylacetonate. The surface after is in the lowest form that was found with the ligand on that atom, and not the path's own. The surface's own O may have changed sites or bonds in it. Its own record lists a doubt.", "r²SCAN+rVV10": -2.42, "HSE06-D3(BJ)": -2.31}, {"member": "bare Cu₂O(111)", "note": "O* + Hhfac → O–H* + hfac*. hfac is hexafluoroacetylacetonate. The surface after is in the lowest form that was found with the ligand on that atom, and not the path's own. The surface's own O may have changed sites or bonds in it. r²SCAN+rVV10 chose that product, and in RPBE the path's own is lower. Its own record lists a doubt.", "r²SCAN+rVV10": -1.71, "rev-vdW-DF2": -1.22, "RPBE": -0.04, "HSE06-D3(BJ)": -1.58}, {"member": "bare MgO(100)", "note": "O* + Hhfac → O–H* + hfac*. hfac is hexafluoroacetylacetonate.", "r²SCAN+rVV10": -2.2, "HSE06-D3(BJ)": -2.12, "rev-vdW-DF2": -1.67, "RPBE": -0.19, "ωB97M-V": -2.17}, {"member": "bare NiO(100)", "note": "O* + Hhfac → O–H* + hfac*. hfac is hexafluoroacetylacetonate. HSE06-D3(BJ) is less sure here.", "r²SCAN+rVV10": -2.08, "HSE06-D3(BJ)": -1.66, "rev-vdW-DF2": -1.31, "RPBE": 0.65}, {"member": "bare amorphous Al₂O₃", "note": "O* + Hhfac → O–H* + hfac*. hfac is hexafluoroacetylacetonate. The surface after is in the lowest form that was found with the ligand on that atom, and not the path's own. The surface's own O may have changed sites or bonds in it. Its own record lists a doubt.", "r²SCAN+rVV10": -3.15, "rev-vdW-DF2": -2.87, "RPBE": -1.82, "HSE06-D3(BJ)": -2.91, "ωB97M-V": -3.14}, {"member": "bare amorphous HfO₂", "note": "O* + Hhfac → O–H* + hfac*. hfac is hexafluoroacetylacetonate. The surface after is in the lowest form that was found with the ligand on that atom, and not the path's own. The surface's own O may have changed sites or bonds in it. Its own record lists a doubt.", "r²SCAN+rVV10": -3.4, "rev-vdW-DF2": -2.92, "RPBE": -1.66, "HSE06-D3(BJ)": -3.37, "ωB97M-V": -3.49}, {"member": "bare anatase TiO₂(101)", "note": "O* + Hhfac → O–H* + hfac*. hfac is hexafluoroacetylacetonate. The surface after is in the lowest form that was found with the ligand on that atom, and not the path's own. The surface's own O may have changed sites or bonds in it.", "r²SCAN+rVV10": -1.53, "rev-vdW-DF2": -1.14, "RPBE": 0.14, "HSE06-D3(BJ)": -1.47, "ωB97M-V": -1.52}, {"member": "bare bixbyite In₂O₃(111)", "note": "O* + Hhfac → O–H* + hfac*. hfac is hexafluoroacetylacetonate. It's to the lowest product that was found, and not the path's own. In that product the ligand is mainly on another metal atom than the reacting one.", "r²SCAN+rVV10": -3.06, "HSE06-D3(BJ)": -2.84, "rev-vdW-DF2": -2.4, "RPBE": -1.01, "ωB97M-V": -3.14}, {"member": "bare bixbyite Y₂O₃(111)", "note": "O* + Hhfac → O–H* + hfac*. hfac is hexafluoroacetylacetonate. It's to the lowest product that was found, and not the path's own. In that product the ligand is mainly on another metal atom than the reacting one.", "r²SCAN+rVV10": -3.97, "HSE06-D3(BJ)": -3.88, "rev-vdW-DF2": -3.48, "RPBE": -2.2, "ωB97M-V": -4.12}, {"member": "bare hexagonal La₂O₃(0001)", "note": "O* + Hhfac → O–H* + hfac*. hfac is hexafluoroacetylacetonate. It's to the lowest product that was found, and not the path's own. Its own record lists a doubt. r²SCAN+rVV10 chose that product, and in RPBE the path's own is lower.", "r²SCAN+rVV10": -2.54, "HSE06-D3(BJ)": -2.53, "rev-vdW-DF2": -2.03, "ωB97M-V": -2.62}, {"member": "bare monoclinic HfO₂(-111)", "note": "O* + Hhfac → O–H* + hfac*. hfac is hexafluoroacetylacetonate. The surface after is in the lowest form that was found with the ligand on that atom, and not the path's own. The surface's own O may have changed sites or bonds in it.", "r²SCAN+rVV10": -3.23, "rev-vdW-DF2": -2.62, "RPBE": -0.86, "HSE06-D3(BJ)": -3.0, "ωB97M-V": -3.35}, {"member": "bare monoclinic ZrO₂(-111)", "note": "O* + Hhfac → O–H* + hfac*. hfac is hexafluoroacetylacetonate. The surface after is in the lowest form that was found with the ligand on that atom, and not the path's own. The surface's own O may have changed sites or bonds in it.", "r²SCAN+rVV10": -3.04, "rev-vdW-DF2": -2.51, "RPBE": -0.78, "HSE06-D3(BJ)": -2.89, "ωB97M-V": -3.2}, {"member": "bare rutile SnO₂(110)", "note": "O* + Hhfac → O–H* + hfac*. hfac is hexafluoroacetylacetonate. Its own record lists a doubt.", "r²SCAN+rVV10": -3.24, "HSE06-D3(BJ)": -3.05, "rev-vdW-DF2": -2.51, "RPBE": -0.92, "ωB97M-V": -3.42}, {"member": "bare rutile TiO₂(110)", "note": "O* + Hhfac → O–H* + hfac*. hfac is hexafluoroacetylacetonate. The surface after is in the lowest form that was found with the ligand on that atom, and not the path's own. The surface's own O may have changed sites or bonds in it. Its own record lists a doubt.", "r²SCAN+rVV10": -2.25, "rev-vdW-DF2": -1.78, "RPBE": -0.1, "HSE06-D3(BJ)": -2.19, "ωB97M-V": -2.34}, {"member": "bare wurtzite ZnO(10-10)", "note": "O* + Hhfac → O–H* + hfac*. hfac is hexafluoroacetylacetonate. The surface after is in the lowest form that was found with the ligand on that atom, and not the path's own. The surface's own O may have changed sites or bonds in it. Its own record lists a doubt.", "r²SCAN+rVV10": -2.63, "rev-vdW-DF2": -2.17, "RPBE": -1.02, "HSE06-D3(BJ)": -2.46, "ωB97M-V": -2.72}, {"member": "bare α-Al₂O₃(0001)", "note": "O* + Hhfac → O–H* + hfac*. hfac is hexafluoroacetylacetonate. The surface after is in the lowest form that was found with the ligand on that atom, and not the path's own. The surface's own O may have changed sites or bonds in it. Its own record lists a doubt.", "r²SCAN+rVV10": -3.11, "rev-vdW-DF2": -2.71, "RPBE": -1.6, "HSE06-D3(BJ)": -3.02, "ωB97M-V": -3.04}, {"member": "bare α-MoO₃(010)", "note": "O* + Hhfac → O–H* + hfac*. hfac is hexafluoroacetylacetonate. In its product 3 of the slab's own bonds to O have also parted. HSE06-D3(BJ) is less sure here. Its own record lists a doubt.", "r²SCAN+rVV10": 0.38, "rev-vdW-DF2": 0.55, "RPBE": 1.59, "ωB97M-V": 0.66}, {"member": "bare β-Ga₂O₃(010)", "note": "O* + Hhfac → O–H* + hfac*. hfac is hexafluoroacetylacetonate. It's on the prepared surface, which can rebuild to a lower form. The surface after is in the lowest form that was found with the ligand on that atom, and not the path's own. The surface's own O may have changed sites or bonds in it. In that form, 1 of the surface's own O has changed site. That state's energy includes this, on which the methods can differ much.", "r²SCAN+rVV10": -3.53, "rev-vdW-DF2": -2.89, "RPBE": -1.81, "HSE06-D3(BJ)": -3.41, "ωB97M-V": -3.53}]}]}